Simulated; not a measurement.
{"formula": "GeAs2O4", "space_group": "P2_1/c", "property": "Bader charges", "method": {"name": "r²SCAN, with Bader's analysis of the density", "program": "our DFT code", "known_error": "In our tests on over 100 crystals, our DFT code's and VASP's mean charges of an element differed by 0.01 e in the median, and by about 0.3 e at most, in perchlorates, where our DFT code's match a calculation with all the electrons."}, "notes": ["Sites are numbered by element in the order of the structure's list, and are given only where an element's atoms differ by 0.05 e or more.", "A Bader charge is not an oxidation state: in a salt it's usually smaller, and in an alloy it also counts how the atoms share the space.", "Our own script averages the atoms' charges, and gives any maximum of the density on a bond between two like atoms of a non-metal or metalloid to those atoms.", "The remaining notes are on the crystal's structure and ground state.", "The gap in r²SCAN is typically 20 to 30% too narrow, by our tests."], "values": {"mean_charges_e": {"Ge": 1.38, "As": 1.8, "O": -1.24}, "charges_of_unlike_sites_e": {"O1": -1.27, "O2": -1.26, "O3": -1.21, "O4": -1.22}, "mean_basin_volumes_Å3": {"Ge": 18.9, "As": 17.8, "O": 14.4}}, "structure": {"cell": {"a": 6.948, "b": 11.802, "c": 5.835, "beta": 110.27}, "sites": [["Ge", "4e", 0.0034, 0.1766, 0.4376], ["As", "4e", 0.2713, 0.5867, 0.7144], ["As", "4e", 0.3775, 0.1403, -0.0005], ["O", "4e", 0.1661, 0.703, 0.5212], ["O", "4e", 0.1737, 0.2269, 0.8097], ["O", "4e", 0.2173, 0.0172, 0.972], ["O", "4e", 0.4613, 0.1056, 0.7471]], "relaxed_in": "r²SCAN", "starting_structure": "a guess, made by putting other elements into another crystal's structure, and relaxing or resizing it with learned potentials"}, "ground_state": {"method": "r²SCAN", "program": "our DFT code", "energy_above_hull_meV_per_atom": 147, "magnetic_order": "none"}, "run_times": {"this_property": ["Our DFT code, r²SCAN single point with Bader charges (28 atoms, 80 k-points): 37 s on 16 vCPUs (Intel Xeon)."]}}